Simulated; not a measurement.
{"material": "P4₂/mnm FeGa₃(001) on Fm-3m MgO(100)", "family": "junctions of semiconductors and insulators", "design": {"substrate": "MgO", "film": "FeGa3", "fit": 1}, "method": "One abrupt interface between two stoichiometric slabs in vacuum, at 0 K, with the film strained to the substrate. Indices are on the axes of each space group's standard setting. Each crystal was relaxed beforehand in r²SCAN+rVV10 in VASP. The learned potential PET-MAD ranked its faces and endings, and with D3 chose the arrangement, and but for magnetic metals and some other magnets set the film's thinning and inner displacements and each slab's far face, which DFT holds as they are. r²SCAN+rVV10 in our DFT code (PAW, 480 eV, dipole correction) relaxed up to 6 Å on each side of the interface, and the same atoms of each slab alone, for up to three pairs of endings. The values are those of the pair with the highest work of separation less the cost of its two cuts, which is the potential's less what the bare slabs gain in DFT. Band edges are those of the unstrained bulk crystals in HSE06, plus any spin–orbit shift from r²SCAN in VASP, lined up by the atoms' potentials in each slab's middle, and followed to the interface along any field there.", "check_against_measurements": {"summary": "The valence offsets were compared with published measurements on 103 pairs, whatever face was measured, and the conduction offsets on 40, many of them derived from measured gaps. They were 0.91 and 0.93 eV off (root mean square). Half of the valence offsets were within 0.38 eV, but 19 missed by over 1 eV, and the worst by 3.9 eV. Sorted afterwards, those with a face that is said to be made neutral by a partly filled plane, or with a warning of a field, did no better than predicting no change, and those with a gap of over 6 eV were about 1.2 eV off. The work and the dipole are unchecked. About a fifth of the library was added after this comparison: most of its magnets, ordered alloys and semimetals, every crystal of over 24 atoms, and those with Pr, Nd or a noble gas.", "properties": {"valence offset": {"bar": "missed, with a mean error in a change of 0.92 eV, against a bar of 0.35 and 1.76 for predicting no change", "least_change_taken_as_resolved": "0.95 eV"}, "conduction offset": {"bar": "missed, with a mean error in a change of 0.70 eV, against a bar of 0.35 and 1.42 for predicting no change", "least_change_taken_as_resolved": "0.95 eV"}}}, "known_limit": "Our DFT code often warns that a k-mesh, which is shifted off Γ, lacks the crystal's symmetry. For 107 bulk crystals with that warning, the HSE06 gaps were within 0.1 eV of VASP's. Its effect on the slabs is untested.", "warnings": ["Nothing tests how far the two crystals would react in time, or whether this interface could be grown. Other faces, endings or oxygen contents can give very different values."], "caution": "Some of these results are doubtful; see the notes after them.", "substrate": {"formula": "MgO", "space_group": "Fm-3m", "lattice_lengths_A": [4.185, 4.185, 4.185], "face": "(100)", "cells_in_the_ending": 1, "outer_planes_before_relaxing": "MgO, MgO at 2.1 Å", "on_the_relaxed_bare_face": "each element's outermost atom lies at a depth of 0.0 Å for O and 0.0 Å for Mg", "hse06_gap_eV": 6.69, "r2scan_rvv10_gap_without_spin_orbit_coupling_eV": 5.78, "spin_orbit_coupling_included": false, "bare_ionisation_energy_eV": 6.3, "bare_electron_affinity_eV": -0.39}, "film": {"formula": "FeGa3", "space_group": "P4_2/mnm", "lattice_lengths_A": [6.168, 6.168, 6.461], "face": "(001)", "cells_in_the_ending": 1, "outer_planes_before_relaxing": "Ga₂, Fe₂Ga₂ at 1.7 Å (the cut goes through a plane of Ga₄, and leaves it partly filled, with Ga₂)", "on_the_relaxed_bare_face": "each element's outermost atom lies at a depth of 0.0 Å for Ga and 1.4 Å for Fe", "note": "The lattice lengths are the unstrained crystal's, and the bare levels the strained film's.", "hse06_gap_eV": 0.92, "r2scan_rvv10_gap_without_spin_orbit_coupling_eV": 0.58, "spin_orbit_coupling_included": true, "bare_ionisation_energy_eV": 4.59, "bare_electron_affinity_eV": 3.67}, "fit": "1 cell of FeGa₃(001) on 4 of MgO(100), with [010] along [011], in 35.0 Å² and 128 atoms; the film is strained by −4.0% and −4.0% in the plane and +4.6% along its normal", "values": {"valence_offset_eV": 3.11, "conduction_offset_eV": -2.67, "work_of_separation_J_per_m2": 0.78, "shortest_distance_across_A": 2.08, "interface_dipole_eV": 1.4, "alignment": "straddling (type I), with the lower conduction edge in FeGa₃ and the higher valence edge in FeGa₃"}, "standard_errors": {}, "definitions": {"valence_offset_eV": "The film's valence edge less the substrate's.", "conduction_offset_eV": "The film's conduction edge less the substrate's.", "work_of_separation_J_per_m2": "The energy to part the interface into two relaxed slabs, with the film still strained.", "shortest_distance_across_A": "The shortest distance between an atom of the substrate and one of the film.", "interface_dipole_eV": "How far joining raises the film's levels against the substrate's, from where a common vacuum level puts them."}, "search": ["the learned potential PET-MAD, with D3's dispersion, relaxed 32 placings of 2 pairs of endings, and has a work of separation of 0.80 J/m² for this one", "MgO ends, before relaxing and in one cell of its face, in MgO, MgO at 2.1 Å", "FeGa₃ ends, before relaxing and in one cell of its face, in Ga₂, Fe₂Ga₂ at 1.7 Å (the cut goes through a plane of Ga₄, and leaves it partly filled, with Ga₂)"], "other_endings": ["in the same DFT with FeGa₃ ending in another arrangement of the same planes, which ranks 0.14 J/m² behind: valence offset +3.06 eV, conduction offset −2.71 eV, dipole +1.58 eV and work of separation 0.71 J/m², with a bare ionisation energy of 4.81 eV for FeGa₃ and Ga–O nearest across (its joined cell's furthest atom, of Ga, moved 0.72 Å; less sure, for next to no gap in the joined cell and states deep in a bare slab's gap)"], "bonding": "shortest distance across 2.08 Å (Ga–O, the film's atom first); contacts within 1.17 times their covalent radii and 0.7 Å of both atoms' shortest: Ga–O 2.9 per nm² at 2.08 Å, Ga–Mg 2.9 per nm² at 2.81 Å", "structure": {"cell_A": [[5.918, 0.0, 0.0], [0.0, 5.918, 0.0], [0.0, 0.0, 56.0]], "symbols": "Mg O Mg O Mg O Mg O Mg O Mg O Mg O Mg O Mg O Mg O Mg O Mg O Mg O Mg O Mg O Mg O Mg O Mg O Mg O Mg O Mg O Mg O Mg O Mg O Mg O Mg O Mg O Mg O Mg O Mg O Mg O Mg O Mg O Mg O Mg O Mg O Ga Ga Fe Fe Ga Ga Ga Ga Ga Ga Fe Fe Ga Ga Ga Ga Ga Ga Fe Fe Ga Ga Ga Ga Ga Ga Fe Fe Ga Ga Ga Ga Ga Ga Fe Fe Ga Ga Ga Ga Ga Ga Fe Fe Ga Ga Ga Ga Ga Ga Fe Fe Ga Ga Ga Ga", "substrate_atoms": 72, "positions_from_the_learned_potential_A": [[5.92, 5.92, 6.88], [1.48, 1.48, 6.87], [1.48, 1.48, 8.97], [5.92, 5.92, 8.99], [2.96, 2.96, 11.07], [1.48, 1.48, 11.09], [1.48, 1.48, 13.17], [0.0, 2.96, 13.17], [0.0, 0.0, 15.26], [1.48, 1.48, 15.26], [1.48, 1.48, 17.35], [2.96, 0.0, 17.35], [0.0, 5.92, 19.45], [1.48, 1.48, 19.43], [1.48, 1.48, 21.55], [0.01, 5.91, 21.53], [5.88, 0.02, 23.68], [1.48, 1.48, 23.59], [5.92, 2.96, 6.88], [1.48, 4.44, 6.87], [1.48, 4.44, 8.97], [5.92, 2.96, 8.99], [2.96, 5.92, 11.07], [1.48, 4.44, 11.09], [1.48, 4.44, 13.17], [0.0, 5.92, 13.17], [0.0, 2.96, 15.26], [1.48, 4.44, 15.26], [1.48, 4.44, 17.35], [2.96, 2.96, 17.35], [0.0, 2.96, 19.45], [1.48, 4.44, 19.43], [1.48, 4.44, 21.54], [0.01, 2.97, 21.53], [5.9, 2.94, 23.7], [1.48, 4.43, 23.72], [2.96, 5.92, 6.88], [4.44, 1.48, 6.87], [4.44, 1.48, 8.97], [2.96, 5.92, 8.99], [5.92, 2.96, 11.07], [4.44, 1.48, 11.09], [4.44, 1.48, 13.17], [2.96, 2.96, 13.17], [2.96, 0.0, 15.26], [4.44, 1.48, 15.26], [4.44, 1.48, 17.35], [5.92, 0.0, 17.35], [2.96, 5.92, 19.45], [4.44, 1.48, 19.44], [4.45, 1.49, 21.54], [2.96, 5.91, 21.53], [3.0, 0.01, 23.63], [4.45, 1.49, 23.61], [2.96, 2.96, 6.88], [4.44, 4.44, 6.87], [4.44, 4.44, 8.97], [2.96, 2.96, 8.99], [5.92, 5.92, 11.07], [4.44, 4.44, 11.09], [4.44, 4.44, 13.17], [2.96, 5.92, 13.17], [2.96, 2.96, 15.26], [4.44, 4.44, 15.26], [4.44, 4.44, 17.35], [5.92, 2.96, 17.35], [2.96, 2.96, 19.45], [4.44, 4.44, 19.43], [4.45, 4.43, 21.55], [2.95, 2.97, 21.53], [2.99, 2.93, 23.65], [4.44, 4.43, 23.59], [4.1, 5.57, 48.89], [1.77, 4.58, 49.13], [5.79, 4.56, 47.65], [1.56, 2.87, 47.53], [3.85, 3.13, 47.9], [0.69, 0.82, 47.94], [5.72, 2.73, 45.95], [1.77, 4.68, 46.04], [4.64, 5.67, 45.9], [2.72, 1.66, 45.87], [2.8, 5.74, 44.24], [4.6, 1.61, 44.23], [3.71, 3.67, 44.24], [0.73, 0.69, 44.25], [2.76, 1.65, 42.63], [4.64, 5.7, 42.62], [1.68, 4.61, 42.47], [5.73, 2.73, 42.47], [5.75, 4.59, 40.86], [1.65, 2.76, 40.86], [3.7, 3.67, 40.85], [0.75, 0.71, 40.85], [5.73, 2.73, 39.24], [1.67, 4.61, 39.24], [4.63, 5.7, 39.09], [2.75, 1.66, 39.08], [2.79, 5.72, 37.48], [4.61, 1.63, 37.48], [3.71, 3.68, 37.48], [0.74, 0.72, 37.48], [2.76, 1.65, 35.87], [4.64, 5.7, 35.86], [1.68, 4.61, 35.71], [5.73, 2.73, 35.71], [5.75, 4.59, 34.1], [1.65, 2.76, 34.1], [3.7, 3.67, 34.1], [0.75, 0.71, 34.1], [5.73, 2.73, 32.49], [1.67, 4.61, 32.48], [4.63, 5.7, 32.34], [2.75, 1.66, 32.33], [2.8, 5.74, 30.72], [4.59, 1.62, 30.73], [3.7, 3.67, 30.71], [0.73, 0.71, 30.7], [2.73, 1.67, 29.08], [4.63, 5.67, 29.05], [1.72, 4.67, 28.96], [5.7, 2.72, 28.98], [5.84, 4.5, 27.4], [1.62, 2.81, 27.33], [3.78, 3.63, 27.02], [0.17, 0.87, 27.01], [1.64, 4.66, 25.81], [2.66, 1.04, 26.24]], "relaxed_positions_A": [[5.92, 5.92, 6.88], [1.48, 1.48, 6.87], [1.48, 1.48, 8.97], [5.92, 5.92, 8.99], [2.96, 2.96, 11.07], [1.48, 1.48, 11.09], [1.48, 1.48, 13.17], [0.0, 2.96, 13.17], [0.0, 0.0, 15.26], [1.48, 1.48, 15.26], [1.48, 1.48, 17.35], [2.96, 0.0, 17.35], [0.0, 5.92, 19.45], [1.48, 1.48, 19.45], [1.47, 1.48, 21.56], [0.01, 5.91, 21.56], [5.87, 0.02, 23.68], [1.48, 1.48, 23.63], [5.92, 2.96, 6.88], [1.48, 4.44, 6.87], [1.48, 4.44, 8.97], [5.92, 2.96, 8.99], [2.96, 5.92, 11.07], [1.48, 4.44, 11.09], [1.48, 4.44, 13.17], [0.0, 5.92, 13.17], [0.0, 2.96, 15.26], [1.48, 4.44, 15.26], [1.48, 4.44, 17.35], [2.96, 2.96, 17.35], [0.0, 2.96, 19.45], [1.48, 4.44, 19.45], [1.47, 4.44, 21.54], [0.01, 2.96, 21.55], [5.89, 2.94, 23.7], [1.48, 4.44, 23.76], [2.96, 5.92, 6.88], [4.44, 1.48, 6.87], [4.44, 1.48, 8.97], [2.96, 5.92, 8.99], [5.92, 2.96, 11.07], [4.44, 1.48, 11.09], [4.44, 1.48, 13.17], [2.96, 2.96, 13.17], [2.96, 0.0, 15.26], [4.44, 1.48, 15.26], [4.44, 1.48, 17.35], [5.92, 0.0, 17.35], [2.96, 5.92, 19.45], [4.44, 1.48, 19.46], [4.44, 1.48, 21.55], [2.95, 5.91, 21.55], [3.0, 0.01, 23.63], [4.44, 1.48, 23.65], [2.96, 2.96, 6.88], [4.44, 4.44, 6.87], [4.44, 4.44, 8.97], [2.96, 2.96, 8.99], [5.92, 5.92, 11.07], [4.44, 4.44, 11.09], [4.44, 4.44, 13.17], [2.96, 5.92, 13.17], [2.96, 2.96, 15.26], [4.44, 4.44, 15.26], [4.44, 4.44, 17.35], [5.92, 2.96, 17.35], [2.96, 2.96, 19.45], [4.44, 4.44, 19.45], [4.44, 4.43, 21.56], [2.95, 2.96, 21.55], [2.98, 2.93, 23.65], [4.44, 4.42, 23.61], [4.1, 5.59, 48.91], [1.77, 4.6, 49.15], [5.79, 4.58, 47.67], [1.56, 2.89, 47.55], [3.85, 3.15, 47.92], [0.69, 0.84, 47.96], [5.72, 2.75, 45.98], [1.77, 4.7, 46.06], [4.64, 5.69, 45.92], [2.72, 1.68, 45.9], [2.8, 5.75, 44.26], [4.6, 1.63, 44.25], [3.71, 3.69, 44.26], [0.73, 0.71, 44.27], [2.76, 1.67, 42.65], [4.64, 5.72, 42.64], [1.68, 4.63, 42.49], [5.73, 2.75, 42.49], [5.75, 4.6, 40.88], [1.65, 2.78, 40.88], [3.7, 3.69, 40.87], [0.75, 0.73, 40.87], [5.73, 2.75, 39.27], [1.67, 4.63, 39.26], [4.64, 5.72, 39.12], [2.76, 1.68, 39.1], [2.79, 5.74, 37.5], [4.62, 1.64, 37.5], [3.71, 3.7, 37.5], [0.74, 0.73, 37.5], [2.76, 1.67, 35.9], [4.64, 5.72, 35.88], [1.68, 4.63, 35.73], [5.73, 2.75, 35.74], [5.75, 4.6, 34.12], [1.65, 2.78, 34.13], [3.7, 3.69, 34.12], [0.75, 0.73, 34.12], [5.73, 2.75, 32.51], [1.67, 4.63, 32.51], [4.64, 5.72, 32.36], [2.76, 1.68, 32.35], [2.78, 5.73, 30.75], [4.61, 1.65, 30.75], [3.71, 3.69, 30.75], [0.74, 0.75, 30.73], [2.75, 1.69, 29.14], [4.64, 5.68, 29.14], [1.71, 4.68, 29.0], [5.68, 2.75, 28.97], [5.84, 4.55, 27.46], [1.65, 2.81, 27.35], [3.77, 3.71, 27.07], [0.23, 0.87, 27.14], [1.61, 4.65, 25.82], [2.63, 1.03, 26.22]], "largest_force_eV_per_A": 0.032}, "notes_on_the_results": {"warnings": ["Alone, the slab of FeGa₃ has states deep in its gap, as a face that isn't fully reconstructed does. Its bare levels, the dipole and the work may therefore be far from a real surface's, and so may the line-up where the crystals hardly bond."]}, "run_times": ["structure search with the learned potential PET-MAD and D3 (128 atoms): 259 s on 16 vCPUs (AMD EPYC).", "r²SCAN+rVV10 potentials and edges of a bulk crystal in our DFT code, 2 runs (2 to 16 atoms): 6 to 7 s each on 16 vCPUs (AMD EPYC, Intel Xeon).", "HSE06 band edges of a bulk crystal in our DFT code (2 atoms): 4 s on 16 vCPUs (AMD EPYC).", "HSE06 band edges of a bulk crystal in our DFT code (16 atoms): 9 s on 60 vCPUs (AMD EPYC).", "r²SCAN+rVV10 relaxation of a slab in our DFT code, 5 runs (56 to 128 atoms): 53 to 750 s each on 16 vCPUs (AMD EPYC, Intel Xeon).", "r²SCAN+rVV10 single point of a slab in our DFT code, 5 runs (56 to 128 atoms): 23 to 283 s each on 16 vCPUs (AMD EPYC, Intel Xeon)."]}